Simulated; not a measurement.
{"reaction": "CuI + Zn(C2H5)2 → Cu(C2H5) + Zn(C2H5)I", "what": "Exchange of ligands in the gas: I on Cu changes places with C2H5 on the Zn of Zn(C2H5)2.", "about": "One reaction of two uncharged molecules in the gas. The first is a precursor for atomic layer or chemical vapour deposition, a fragment of one or the product of its earlier exchanges, and the other a co-reactant, etchant, by-product or radical that it may meet. Such reactions run where doses overlap, and are only analogues of those on a surface. The reaction was listed by rule, so the same pair may react faster in another way, and its molecules may never have been made. Each is taken as a monomer, though some, such as BH3 and many of Al's, dimerise. Formulas show which atoms are joined, and no multiple bonds.", "method": {"program": "PySCF 2.15.1, in Gaussian basis sets with density fitting. Elements beyond Kr have scalar-relativistic core potentials, and lighter ones no relativity.", "search": "The learned potential OrbMol-v2 searched each molecule's shapes, conformers and spins. It sought the path from random guesses with the bonds half made, and by drawing the free molecules together, and followed each saddle down on both sides. Isomers of one complex are taken to interconvert freely.", "structures": "The lowest few forms of each molecule and the lowest path's saddles were relaxed in ωB97X-D3(BJ), in def2-TZVP with def2-SVP on C and H. So were that path's intermediates, and the reactants' complex and the deepest one where the potential binds them by over 34 kJ/mol, in one whole spin. That functional also gave the harmonic vibrations (by finite differences), the dipoles, the Mayer bond orders and the Hirshfeld charges, whose free atoms are spherical, spin-restricted Hartree–Fock ones.", "energies": "Single points on those structures in def2-TZVPD, with no counterpoise correction. ωB97M-V is the main method, and each molecule has the spin that is lowest in it. Open shells are unrestricted, and so is a singlet saddle, pair's complex or molecule with a partly filled d shell, where ωB97X-D3(BJ) finds that lower. Those states were tested for stability only in that functional, from which the others start. The d⁰ molecules of Cr, Ru and Os were tested too, unless a doubt says otherwise, but are taken as open shells only where all four functionals prefer that by 8 kJ/mol or more, since exact exchange favours it. Other singlet molecules are restricted and untested. r²SCAN has no exact exchange, and usually puts barriers too low. Spin–orbit coupling is left out, but for the levels of free O, OH and halogen atoms, which are from separate first-order PBE0 runs in our DFT code.", "CCSD(T)": "On restricted Hartree–Fock orbitals with a frozen core, in def2-TZVPP, plus MP2's change on going to def2-QZVPP. It isn't extrapolated to a complete basis. Transition metals' outer s and p shells, and the d shells of Ga to Br and In to I, are correlated in these valence bases with no counterpoise correction, which overbinds their saddles and complexes (by up to 26 kJ/mol, or 39%, in a few tests in MP2).", "thermal_terms": "Ideal gases at 1 bar, of rigid rotors with unscaled harmonic vibrations, each in one conformer. The entropy of modes under about 100 cm⁻¹ is damped by Grimme's formula. All the methods share these terms.", "rates": "Transition-state theory from the free reactants over each saddle, with Eckart's tunnelling. That is in series with their meeting, as hard spheres 5 Å across, and with the products' parting, by detailed balance with such a meeting (or for a single product, with its falling apart at kT/h). They're forward rates, in the limit of high pressure, with any complex in a steady state. An error of 10 kJ/mol changes one eightfold at 300 °C. The shared entropies' error can be tenfold too, and isn't in the spread."}, "known_errors": ["Against measurements on small molecules, ωB97M-V missed three of our five marks. Its reaction enthalpies are off by 7 kJ/mol on average (8%) in 27 cases with no transition metal, which passed, and by 20 (24%) in 14 with one, which missed. Its 16 rates of abstraction are off threefold on average, which passed. Its 12 other rates are off twentyfold, and their changes between like cases by 106%, which missed. The worst are its only two of transition metals: Ti(NMe2)4 with NH3 is ten million times too slow, for no known reason, and Fe(CO)4 with H2, which changes spin, 20,000 times too fast. Its 20 activation energies are off by 7 kJ/mol (42%), which missed. In that order CCSD(T), which lacks that Ti case, is off by 6%, 16%, elevenfold, eightfold and 21%. Four more cases have no calculated rate. Nearly all the rates are of silanes and germanes, and none is of Mo, W, Ru, Rh or Ir, nor of an exchange between centres, a silylation, an addition to an oxo or a transfer of O.", "In 47 random cases with a rate, most of them small, a separate search from other random starts gave one over ten times higher in 1 (2%), by 300,000 times, and over ten times lower in 2.", "DFT refines only the potential's lowest saddle for a stage, unless that fails. "], "molecules": {"CuI": {"spin": "singlet", "reacting_bonds": ["Cu–I 2.37 Å, order 1.04"], "charges_e": ["Cu +0.36"], "dipole_D": 5.15, "symmetry_number": 1}, "Zn(C2H5)2": {"spin": "singlet", "reacting_bonds": ["Zn–C 1.96 Å, order 0.97"], "charges_e": ["Zn +0.48"], "dipole_D": 0.13, "symmetry_number": 2}, "Cu(C2H5)": {"spin": "singlet", "reacting_bonds": ["Cu–C 1.92 Å, order 1.09"], "charges_e": ["Cu +0.26"], "dipole_D": 2.28, "symmetry_number": 1}, "Zn(C2H5)I": {"spin": "singlet", "reacting_bonds": ["Zn–I 2.42 Å, order 1.10"], "charges_e": ["Zn +0.45"], "dipole_D": 2.2, "symmetry_number": 1}}, "reaction_enthalpy_at_298_K_kJ_mol": {"ωB97M-V": 9.4, "PW6B95-D3(BJ)": 1.9, "PBE0-D3(BJ)": 1.9, "r²SCAN-D4": -13.1, "CCSD(T)": 4.6, "range": "22.5 kJ/mol, of values near zero", "signs": "differ"}, "of_which_zero_point_kJ_mol": 0.1, "reaction_entropy_at_298_K_J_mol_K": 6.7, "ωB97M-V_reaction_free_energy_at_1_bar_kJ_mol": {"100 °C": 6.6, "200 °C": 5.6, "300 °C": 4.7, "400 °C": 3.7}, "paths": [{"whole_spin": "singlet", "tries": 88, "path": "The lowest found. A lower one may exist.", "stages": [{"no_barrier": "On the potential the free reactants can fall together into the products' complex with no barrier. ωB97X-D3(BJ) single points at 23 places on that approach, from +2 to -132 kJ/mol over those molecules in their lowest spins, show none over 4 kJ/mol, though one between two of them wouldn't show, and that functional and basis tend to bind more than ωB97M-V does."}], "lowest_complexes_found": [{"what": "an intermediate with both the old and the new bonds, off the path that was found", "enthalpy_over_the_free_reactants_at_298_K_kJ_mol": {"ωB97M-V": -111.5, "PW6B95-D3(BJ)": -115.6, "PBE0-D3(BJ)": -118.0, "r²SCAN-D4": -139.7, "range": "28.2 kJ/mol, 23% of their mean size", "signs": "agree"}, "entropy_at_298_K_J_mol_K": -149.4, "parting": ["Cu–I 2.43 Å, order 0.82", "Zn–C 2.21 Å, order 0.52"], "forming": ["Cu–C 2.04 Å, order 0.56", "Zn–I 2.92 Å, order 0.34"], "other_bonds_between_the_two": ["Cu–Zn 2.34 Å, order 0.26"], "charge_on_the_first_reactants_atoms_e": 0.02}]}], "rates": {"no_saddle": "The methods enter only by the reaction's free energy, so their agreement says nothing of the rate's error.", "°C": [100, 200, 300, 400], "log10_rate_constant_cm3_per_molecule_and_s": {"ωB97M-V": [-10.5, -10.2, -10.0, -9.9], "PW6B95-D3(BJ)": [-9.8, -9.7, -9.7, -9.6], "PBE0-D3(BJ)": [-9.8, -9.7, -9.7, -9.6], "r²SCAN-D4": [-9.6, -9.5, -9.5, -9.5], "CCSD(T)": [-10.0, -9.9, -9.8, -9.7], "range": [0.9, 0.7, 0.5, 0.4]}, "ωB97M-V_log10_chance_per_collision": [-0.9, -0.7, -0.5, -0.4], "ωB97M-V_limited_at_300_°C_by": "the products' parting, so this is only a ceiling, and the need to line up can make the real rate far lower"}, "run_times": ["search over shapes, conformers and spins, with the learned potential OrbMol-v2, 4 runs (2 to 15 atoms): 12 to 30 s each on 4 vCPUs (AMD EPYC).", "ωB97X-D3(BJ) relaxations and vibrations, and single points in four functionals, in PySCF, 2 runs (2 to 8 atoms): 67 to 208 s each on 16 vCPUs (AMD EPYC).", "ωB97X-D3(BJ) relaxations and vibrations, and single points in four functionals, in PySCF (15 atoms): 303 s on 8 vCPUs (AMD EPYC).", "ωB97X-D3(BJ) relaxations and vibrations, and single points in four functionals, in PySCF (9 atoms): 239 s on 4 vCPUs (AMD EPYC).", "search for a reaction's path, with the learned potential OrbMol-v2 (17 atoms): 514 s on 16 vCPUs (AMD EPYC).", "ωB97X-D3(BJ) single points along a path, in PySCF (17 atoms): 742 s on 8 vCPUs (Intel Xeon).", "ωB97X-D3(BJ) relaxation of a complex, its vibrations, and single points in four functionals, in PySCF (17 atoms): 1,343 s on 8 vCPUs (AMD EPYC).", "CCSD(T) in a triple-zeta basis, and MP2 in that and a quadruple-zeta one, in PySCF (2 atoms): 81 s on 4 vCPUs (AMD EPYC).", "CCSD(T) in a triple-zeta basis, and MP2 in that and a quadruple-zeta one, in PySCF, 2 runs (9 to 15 atoms): 576 to 1,568 s each on 16 vCPUs (AMD EPYC).", "CCSD(T) in a triple-zeta basis, and MP2 in that and a quadruple-zeta one, in PySCF (8 atoms): 275 s on 8 vCPUs (Intel Xeon)."]}